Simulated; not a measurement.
{"property": "nucleation of a metal on a surface: a small cluster, flat against heaped", "metal": "Ir", "atoms": 5, "substrate": "monolayer MoSe₂", "series": ["Ir clusters on monolayer MoSe₂, by the number of atoms", "Clusters of 5 atoms on monolayer MoSe₂, by the metal", "Clusters of 5 Ir atoms, by the substrate"], "slab": "It's one free-standing layer. Its cell has 48 atoms.", "method": "Plane-wave PAW DFT, with a dipole correction, a 2×2 k-mesh and 0.03 eV of Gaussian smearing, from which the energies are extrapolated to none. r²SCAN+rVV10 (cutoff 570 eV) chose the structures. PBEsol (420 eV) and rev-vdW-DF2 (420 eV) relaxed those again wherever they give a value, with no wider search. Each of these has its own lattice constant. In the DFT code each final energy had a search for lower electronic states with collinear spins, which doesn't try every magnetic order. There is no spin–orbit, zero-point or thermal term, and no vibrations were calculated. The free atom is in each method's lowest state, which needn't be the real atom's.", "search": "The learned potentials PET-MAD-S v1.6.0 and PET-OMat-S v1.0.0 (with D3) and a third one relaxed 470 random, grown and altered starts, and any that split or came within 4.3 Å of its periodic image was dropped. r²SCAN+rVV10 at 450 eV on a 1×1 k-mesh shifted off Γ began to relax 22 of their low structures, and went on with 5, of which 2 had the full settings. A potential also chose some of the relaxations' steps, but every structure here ends on DFT's own forces (at most 0.06 eV/Å, or 0.08 in the other relaxed methods).", "definitions": "A cluster is heaped if an atom sits on top of others, or stands over 1.2 Å above one and clearly further from the slab, so an upright one counts. Any other is called flat, and can be tilted, puckered or even three-dimensional. Either may be a saddle. One under which a bond of the slab has parted counts apart, as reacted. Reactions, alloying and defects weren't searched for. But for their difference, the energies are of the lower of flat and heaped, and a positive binding is a gain.", "known_errors": "This method missed our own marks against measurements. In r²SCAN+rVV10, dimers' binding on metals had a median error of 47% (0.09 eV; always guessing the measured median gives 34%), too strong in 6 of 14, with the right sign in 10 of 11 changes over 0.1 eV. Lone atoms' binding, nearly all on metals, had a median error of 26% (0.53 eV; always guessing the measured median gives 15%), too strong in 21 of 26, with the right sign in 48 of 62 changes over 0.1 eV. Whether the flat cluster of six is the lower gave the observed wetting in 50 of 59 pairs, and wrongly said 'wets' in 9 and 'does not wet' in 0, while guessing that metals alone are wetted gets 50. No nitride, silica or passivated face was among these. A search of twice the effort from another seed, on 25 random pairs of this sort, ended over 0.1 eV lower for 8 of 129 structures and as much higher for 1 (by at most 1.2 eV, or 11% of that one's binding against free atoms). It found 6 forms that the first hadn't, and missed 3. With a denser mesh (and a metal one layer thicker) or a wider sheet, the binding per atom of 12 clusters of four against free atoms moved by at most 0.09 eV (2%). Heaped less flat moved by at most 0.11 eV (10% of its mean size), but for one case whose new search missed the lowest heap, by 2.0 eV.", "doubts": ["Some of these results are doubtful; see the notes after them."], "energies_eV": {"heaped less flat, for the whole cluster (positive if flat is lower)": {"r²SCAN+rVV10": -1.58, "PBEsol": -1.62, "rev-vdW-DF2": -1.56}, "binding per atom, against lone adatoms": {"r²SCAN+rVV10": 1.65, "PBEsol": 1.54, "rev-vdW-DF2": 1.63}, "binding of the last atom, against a lone adatom": {"r²SCAN+rVV10": 2.82, "PBEsol": 2.26, "rev-vdW-DF2": 2.77}, "energy per atom over the bulk metal": {"r²SCAN+rVV10": 3.04, "PBEsol": 3.08, "rev-vdW-DF2": 2.92}, "binding per atom, against free atoms": {"r²SCAN+rVV10": 4.54, "PBEsol": 5.3, "rev-vdW-DF2": 4.79}, "binding against two clusters, of 3 and 2 atoms": {"r²SCAN+rVV10": 4.1, "PBEsol": 4.01, "rev-vdW-DF2": 4.13}}, "agreement_on_the_sign": {"heaped less flat, for the whole cluster (positive if flat is lower)": "all 3 methods agree", "binding per atom, against lone adatoms": "all 3 methods agree"}, "structures_in_r²SCAN+rVV10": {"surface_cell_ang": [[13.22, 0.0], [6.61, 11.44]], "flat": {"shape": "planar", "raised_atoms": 0, "distances_between_neighbours_ang": [2.41, 2.41, 2.51, 2.51, 2.51, 2.52, 2.61], "each_atom's_nearest_in_the_slab_ang": ["Se 2.29", "Se 2.34", "Se 2.35", "Se 2.34", "Se 2.34"], "heights_over_the_clean_slab's_highest_atom_but_H_ang": [2.14, 2.21, 2.26, 2.22, 2.26], "largest_move_of_a_slab_atom_but_H_ang": 0.16, "bader_charge_e": -0.09, "atoms'_Hirshfeld_moments_muB": [0.6, 1.1, 0.2, 1.1, 0.3], "moment_of_the_cell_muB": 3.0, "highest_filled_and_lowest_empty_level_on_the_mesh_from_the_vacuum_eV": [-4.8, -4.58], "binding_within_the_cluster_lifted_off_and_frozen_eV": 16.81, "binding_of_that_frozen_cluster_to_the_slab_eV": 4.29, "distance_to_its_periodic_image_ang": 8.2, "atoms_from_its_middle_ang": ["Ir -0.01 0.88 -0.08", "Ir 1.31 -1.26 -0.01", "Ir 2.51 0.83 0.05", "Ir -1.30 -1.27 0.00", "Ir -2.51 0.82 0.04"], "nearest_slab_atoms_ang": ["Se 0.02 1.09 -2.36", "Se -3.27 1.05 -2.15", "Se 1.66 -1.90 -2.23", "Se -1.62 -1.90 -2.23", "Se 3.31 1.05 -2.15"]}, "heaped": {"shape": "three-dimensional", "raised_atoms": 1, "distances_between_neighbours_ang": [2.41, 2.41, 2.41, 2.41, 2.53, 2.53, 2.54, 2.54, 3.29], "each_atom's_nearest_in_the_slab_ang": ["Se 2.31", "Se 2.44", "Se 2.31", "Se 2.44", "Se 4.61"], "heights_over_the_clean_slab's_highest_atom_but_H_ang": [2.19, 2.31, 2.19, 2.29, 4.13], "largest_move_of_a_slab_atom_but_H_ang": 0.18, "bader_charge_e": 0.03, "atoms'_Hirshfeld_moments_muB": [0.7, 0.7, 0.7, 0.7, -0.1], "moment_of_the_cell_muB": 3.0, "highest_filled_and_lowest_empty_level_on_the_mesh_from_the_vacuum_eV": [-4.86, -4.2], "binding_within_the_cluster_lifted_off_and_frozen_eV": 17.76, "binding_of_that_frozen_cluster_to_the_slab_eV": 4.93, "distance_to_its_periodic_image_ang": 9.9, "atoms_from_its_middle_ang": ["Ir -0.82 1.43 -0.43", "Ir 1.52 0.88 -0.31", "Ir 0.83 -1.43 -0.43", "Ir -1.51 -0.87 -0.33", "Ir -0.01 0.00 1.51"], "nearest_slab_atoms_ang": ["Se 0.91 -1.54 -2.74", "Se -0.88 1.55 -2.74", "Se 2.41 1.39 -2.53", "Se -2.38 -1.38 -2.56"]}}, "lone_adatom": {"binding_against_the_free_atom_eV": {"r²SCAN+rVV10": 2.89, "PBEsol": 3.75, "rev-vdW-DF2": 3.15}, "in_r²SCAN+rVV10": {"each_atom's_nearest_in_the_slab_ang": ["Se 2.33, Se 2.34, Se 2.34"], "heights_over_the_clean_slab's_highest_atom_but_H_ang": [1.14], "largest_move_of_a_slab_atom_but_H_ang": 0.23, "bader_charge_e": -0.07, "atoms'_Hirshfeld_moments_muB": [0.6], "moment_of_the_cell_muB": 1.0, "highest_filled_and_lowest_empty_level_on_the_mesh_from_the_vacuum_eV": [-4.99, -4.67]}}, "free_atom's_unpaired_electrons": {"r²SCAN+rVV10": 3.0, "PBEsol": 3.0, "rev-vdW-DF2": 3.0, "HSE06+D3(BJ)": 3.0}, "bulk_metal_cohesive_energy_eV": {"r²SCAN+rVV10": 7.58, "PBEsol": 8.38, "rev-vdW-DF2": 7.71}, "clean_slab_in_r²SCAN+rVV10": {"band_edges_from_the_vacuum_on_a_3x3_mesh_through_Gamma_eV": [-5.58, -4.01]}, "other_runs": "Those of the lone adatom, the clean slab and the other references are in this pair's record of two atoms, and each smaller cluster's in its own.", "notes_on_the_results": {"doubts": ["With 1 and 2 Ir a reacted structure lies lower in r²SCAN+rVV10, so the intact ones that the energies use are only metastable.", "The program questioned the state or energy of the heaped cluster of 4 in HSE06+D3(BJ) (unconfirmed_state)."]}, "run_times": ["relaxations with a learned potential, and not DFT, 5 runs (53 atoms): 1 to 14 s each on one shared H100.", "search for a cluster's structures on the learned potential PET-MAD-S v1.6.0 (53 atoms): 179 s on 8 vCPUs (Intel Xeon).", "search for a cluster's structures on the learned potential PET-OMat-S v1.0.0 (53 atoms): 153 s on 8 vCPUs (AMD EPYC).", "r²SCAN+rVV10 points of a first look at a cluster, in the DFT code, 10 runs (53 atoms): 173 to 899 s each on 8 vCPUs (AMD EPYC, Intel Xeon).", "r²SCAN+rVV10 points of a first look at a cluster (first steps chosen on PET-OMat-S v1.0.0, corrected to them), in the DFT code, 6 runs (53 atoms): 208 to 967 s each on 8 vCPUs (AMD EPYC, Intel Xeon).", "r²SCAN+rVV10 points of a first look at a cluster (first steps chosen on PET-MAD-S v1.6.0, corrected to them), in the DFT code, 6 runs (53 atoms): 269 to 959 s each on 8 vCPUs (AMD EPYC, Intel Xeon).", "r²SCAN+rVV10 points that relax a cluster, in the DFT code, 2 runs (53 atoms): 51 to 420 s each on 8 vCPUs (AMD EPYC, Intel Xeon).", "r²SCAN+rVV10 points that relax a cluster (first steps chosen on PET-MAD-S v1.6.0, corrected to them), in the DFT code, 2 runs (53 atoms): 121 to 530 s each on 8 vCPUs (AMD EPYC, Intel Xeon).", "r²SCAN+rVV10 points that relax a cluster (first steps chosen on PET-OMat-S v1.0.0, corrected to them), in the DFT code (53 atoms): 202 s on 8 vCPUs (Intel Xeon).", "r²SCAN+rVV10 points that relax a cluster, with the search for lower states, in the DFT code, 2 runs (53 atoms): 468 to 842 s each on 16 vCPUs (AMD EPYC).", "PBEsol points that relax a cluster, with the search for lower states, in the DFT code, 2 runs (53 atoms): 758 to 859 s each on 16 vCPUs (Intel Xeon).", "rev-vdW-DF2 points that relax a cluster, with the search for lower states, in the DFT code, 2 runs (53 atoms): 347 to 488 s each on 16 vCPUs (AMD EPYC, Intel Xeon).", "r²SCAN+rVV10 single points of a cluster lifted off its slab, with the search for lower states, in the DFT code, 2 runs (5 atoms): 563 to 1,303 s each on 8 vCPUs (Intel Xeon)."]}